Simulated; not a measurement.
{"series": "Pairs of Zn on a site of In with a defect on a site of In in bixbyite In2O3, at the charge 0", "what_changes": "the partner", "about": "These values are gathered from the members' own records, and the series may have further members that aren't given here. A pair of members is compared in the methods that have both. The methods disagree on it if two put it in opposite orders, each by more than any stated margin, and it's otherwise too close to tell if one is within that margin. Signs are counted likewise. A percentage is null where the mean size is within the margin. Agreement between methods doesn't show that they're right.", "quantities": [{"quantity": "the relaxation volume, in Å³", "methods_and_checks": ["Plane-wave PAW DFT, from supercells' stresses, with each method on its own lattice. Against measurements, and as a share of their mean size, HSE06 missed the volumes of 12 dopants in Si, Ge, GaAs and diamond by 20% on average, the pressure shifts of 16 levels in Si, Ge, GaAs and InP by 19%, and the traceless dipoles of 6 defects in Si and diamond by 26%, with every clear sign right. Most of those levels' shifts are largely the band's own. No other host was checked, and so no oxide or nitride."], "members": [{"member": "Ge on a site of In", "HSE06": -14.0, "DD-r²SCAN": -14.2, "r²SCAN": -14.5}, {"member": "Hf on a site of In", "HSE06": -5.1, "DD-r²SCAN": -4.9, "r²SCAN": -5.8}, {"member": "Mg on a site of In", "HSE06": -7.0, "DD-r²SCAN": -7.3, "r²SCAN": -7.9}, {"member": "Si on a site of In", "HSE06": -11.2, "DD-r²SCAN": -11.4, "r²SCAN": -12.1}, {"member": "Sn on a site of In", "HSE06": -5.9, "DD-r²SCAN": -6.0, "r²SCAN": -6.3}, {"member": "Ti on a site of In", "HSE06": -10.0, "DD-r²SCAN": -9.9, "r²SCAN": -10.4}, {"member": "Zn on a site of In", "HSE06": -5.8, "DD-r²SCAN": -6.4, "r²SCAN": -7.0}, {"member": "Zr on a site of In", "HSE06": -4.6, "DD-r²SCAN": -4.3, "r²SCAN": -5.0, "HSEsol": -4.6}], "agreement": {"margin": 0.7, "all methods": {"on_each_member's_sign": {"agree": 8, "disagree": 0}, "on_each_pair's_order": {"agree": 24, "disagree": 0, "too_close_to_tell": 4}}, "DD-r²SCAN against HSE06": {"on_each_member's_sign": {"agree": 8, "disagree": 0}, "on_each_pair's_order": {"agree": 25, "disagree": 0, "too_close_to_tell": 3}, "mean_difference": -0.1, "mean_absolute_difference_as_percent_of_the_mean_size": 3.1, "mean_absolute_difference_in_changes_between_members_as_percent_of_their_mean_size": 8.9}, "r²SCAN against HSE06": {"on_each_member's_sign": {"agree": 8, "disagree": 0}, "on_each_pair's_order": {"agree": 24, "disagree": 0, "too_close_to_tell": 4}, "mean_difference": -0.675, "mean_absolute_difference_as_percent_of_the_mean_size": 8.5, "mean_absolute_difference_in_changes_between_members_as_percent_of_their_mean_size": 8.9}}}]}